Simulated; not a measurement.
{"material": "Pbca HfO₂(010) on P-3m1 SrZn₂As₂(0001)", "family": "junctions of semiconductors and insulators", "design": {"substrate": "SrZn2As2", "film": "HfO2 Pbca", "fit": 1}, "method": "One abrupt interface between two stoichiometric slabs in vacuum, at 0 K, with the film strained to the substrate. Indices are on the axes of each space group's standard setting. Each crystal was relaxed beforehand in r²SCAN+rVV10 in VASP. The learned potential PET-MAD ranked its faces and endings, and with D3 chose the arrangement, and but for magnetic metals and some other magnets set the film's thinning and inner displacements and each slab's far face, which DFT holds as they are. r²SCAN+rVV10 in our DFT code (PAW, 480 eV, dipole correction) relaxed up to 6 Å on each side of the interface, and the same atoms of each slab alone, for up to three pairs of endings. The values are those of the pair with the highest work of separation less the cost of its two cuts, which is the potential's less what the bare slabs gain in DFT. Band edges are those of the unstrained bulk crystals in HSE06, plus any spin–orbit shift from r²SCAN in VASP, lined up by the atoms' potentials in each slab's middle, and followed to the interface along any field there.", "check_against_measurements": {"summary": "The valence offsets were compared with published measurements on 103 pairs, whatever face was measured, and the conduction offsets on 40, many of them derived from measured gaps. They were 0.91 and 0.93 eV off (root mean square). Half of the valence offsets were within 0.38 eV, but 19 missed by over 1 eV, and the worst by 3.9 eV. Sorted afterwards, those with a face that is said to be made neutral by a partly filled plane, or with a warning of a field, did no better than predicting no change, and those with a gap of over 6 eV were about 1.2 eV off. The work and the dipole are unchecked. About a fifth of the library was added after this comparison: most of its magnets, ordered alloys and semimetals, every crystal of over 24 atoms, and those with Pr, Nd or a noble gas.", "properties": {"valence offset": {"bar": "missed, with a mean error in a change of 0.92 eV, against a bar of 0.35 and 1.76 for predicting no change", "least_change_taken_as_resolved": "0.95 eV"}, "conduction offset": {"bar": "missed, with a mean error in a change of 0.70 eV, against a bar of 0.35 and 1.42 for predicting no change", "least_change_taken_as_resolved": "0.95 eV"}}}, "warnings": ["Nothing tests how far the two crystals would react in time, or whether this interface could be grown. Other faces, endings or oxygen contents can give very different values."], "substrate": {"formula": "SrZn2As2", "space_group": "P-3m1", "lattice_lengths_A": [4.202, 4.202, 7.247], "face": "(0001)", "cells_in_the_ending": 1, "outer_planes_before_relaxing": "Zn, As at 0.7 Å, Sr at 2.7 Å", "on_the_relaxed_bare_face": "each element's outermost atom lies at a depth of 0.0 Å for Zn, 0.3 Å for As and 2.5 Å for Sr", "hse06_gap_eV": 1.09, "r2scan_rvv10_gap_without_spin_orbit_coupling_eV": 0.73, "spin_orbit_coupling_included": true, "bare_ionisation_energy_eV": 4.71, "bare_electron_affinity_eV": 3.63}, "film": {"formula": "HfO2", "space_group": "Pbca", "lattice_lengths_A": [5.037, 9.968, 5.214], "face": "(010)", "cells_in_the_ending": 1, "outer_planes_before_relaxing": "O₂, Hf₂ at 0.9 Å, O₂ at 1.8 Å, O₂ at 2.3 Å", "on_the_relaxed_bare_face": "each element's outermost atom lies at a depth of 0.0 Å for O and 1.0 Å for Hf", "note": "The lattice lengths are the unstrained crystal's, and the bare levels the strained film's.", "hse06_gap_eV": 6.01, "r2scan_rvv10_gap_without_spin_orbit_coupling_eV": 4.88, "spin_orbit_coupling_included": true, "bare_ionisation_energy_eV": 8.65, "bare_electron_affinity_eV": 2.64}, "fit": "3 cells of HfO₂(010) on 5 of SrZn₂As₂(0001), with [10-1] along [1-100], in 76.5 Å² and 244 atoms; the film is strained by +1.1% and −4.0% in the plane and +1.5% along its normal", "values": {"valence_offset_eV": -3.85, "conduction_offset_eV": 1.08, "work_of_separation_J_per_m2": 0.97, "shortest_distance_across_A": 1.97, "interface_dipole_eV": 0.09, "alignment": "straddling (type I), with the lower conduction edge in SrZn₂As₂ and the higher valence edge in SrZn₂As₂"}, "standard_errors": {}, "definitions": {"valence_offset_eV": "The film's valence edge less the substrate's.", "conduction_offset_eV": "The film's conduction edge less the substrate's.", "work_of_separation_J_per_m2": "The energy to part the interface into two relaxed slabs, with the film still strained.", "shortest_distance_across_A": "The shortest distance between an atom of the substrate and one of the film.", "interface_dipole_eV": "How far joining raises the film's levels against the substrate's, from where a common vacuum level puts them."}, "search": ["the learned potential PET-MAD, with D3's dispersion, relaxed 32 placings, and has a work of separation of 1.00 J/m² for this one", "SrZn₂As₂ ends, before relaxing and in one cell of its face, in Zn, As at 0.7 Å, Sr at 2.7 Å", "HfO₂ ends, before relaxing and in one cell of its face, in O₂, Hf₂ at 0.9 Å, O₂ at 1.8 Å, O₂ at 2.3 Å"], "other_endings": [], "bonding": "shortest distance across 1.97 Å (O–Zn, the film's atom first); contacts within 1.17 times their covalent radii and 0.7 Å of both atoms' shortest: O–Zn 5.2 per nm² at 1.97–2.07 Å, Hf–As 5.2 per nm² at 3.13–3.36 Å", "structure": {"cell_A": [[0.0, 7.278, 0.0], [-10.506, -3.639, 0.0], [0.0, 0.0, 61.44]], "symbols": "Zn As Sr As Zn Zn As Sr As Zn Zn As Sr As Zn Zn As Sr As Zn Zn As Sr As Zn Zn As Sr As Zn Zn As Sr As Zn Zn As Sr As Zn Zn As Sr As Zn Zn As Sr As Zn Zn As Sr As Zn Zn As Sr As Zn Zn As Sr As Zn Zn As Sr As Zn Zn As Sr As Zn Zn As Sr As Zn Zn As Sr As Zn Zn As Sr As Zn Zn As Sr As Zn Zn As Sr As Zn O O Hf Hf O O O O Hf Hf O O O O Hf Hf O O O O Hf Hf O O O O Hf Hf O O O O Hf Hf O O O O Hf Hf O O O O Hf Hf O O O O Hf Hf O O O O Hf Hf O O O O Hf Hf O O O O Hf Hf O O O O Hf Hf O O O O Hf Hf O O O O Hf Hf O O O O Hf Hf O O O O Hf Hf O O O O Hf Hf O O O O Hf Hf O O O O Hf Hf O O O O Hf Hf O O O O Hf Hf O O O O Hf Hf O O O O Hf Hf O O", "substrate_atoms": 100, "positions_from_the_learned_potential_A": [[-6.3, 1.21, 6.69], [-8.41, 2.43, 7.04], [-8.4, 0.0, 9.14], [-6.3, 1.21, 11.11], [-8.4, 2.43, 11.83], [-6.3, 1.21, 13.7], [-8.4, 2.43, 14.42], [-8.4, 0.0, 16.39], [-6.3, 1.21, 18.36], [-8.4, 2.43, 19.08], [-6.3, 1.21, 20.95], [-8.4, 2.43, 21.67], [-8.4, 0.0, 23.64], [-6.3, 1.21, 25.61], [-8.4, 2.43, 26.33], [-6.3, 1.21, 28.19], [-8.41, 2.45, 28.86], [-8.45, 0.06, 30.75], [-6.46, 1.13, 32.86], [-8.36, 2.67, 33.42], [-2.1, 1.21, 6.69], [-4.21, 2.43, 7.04], [-4.2, 0.0, 9.14], [-2.1, 1.21, 11.11], [-4.2, 2.43, 11.83], [-2.1, 1.21, 13.7], [-4.2, 2.43, 14.42], [-4.2, 0.0, 16.39], [-2.1, 1.21, 18.36], [-4.2, 2.43, 19.08], [-2.1, 1.21, 20.95], [-4.2, 2.43, 21.67], [-4.2, 0.0, 23.64], [-2.1, 1.21, 25.61], [-4.2, 2.43, 26.33], [-2.1, 1.21, 28.19], [-4.17, 2.41, 28.92], [-4.18, -0.01, 31.0], [-2.14, 1.25, 33.19], [-4.43, 2.35, 33.53], [-4.2, 4.85, 6.69], [-6.31, -1.21, 7.04], [-6.3, 3.64, 9.14], [-4.2, 4.85, 11.11], [-6.3, -1.21, 11.83], [-4.2, 4.85, 13.7], [-6.3, -1.21, 14.42], [-6.3, 3.64, 16.39], [-4.2, 4.85, 18.36], [-6.3, -1.21, 19.08], [-4.2, 4.85, 20.95], [-6.3, -1.21, 21.67], [-6.3, 3.64, 23.64], [-4.2, 4.85, 25.61], [-6.3, -1.21, 26.33], [-4.2, 4.85, 28.19], [-6.28, -1.22, 28.89], [-6.26, 3.57, 30.84], [-4.23, 4.79, 33.17], [-6.38, -1.27, 33.16], [-8.41, -2.43, 6.69], [-0.0, 2.43, 7.04], [-10.51, -3.64, 9.14], [-8.4, -2.43, 11.11], [-10.51, -1.21, 11.83], [-8.4, -2.43, 13.7], [-10.51, -1.21, 14.42], [0.0, 0.0, 16.39], [-8.4, -2.43, 18.36], [-10.51, -1.21, 19.08], [-8.4, -2.43, 20.95], [-10.51, -1.21, 21.67], [0.0, 0.0, 23.64], [-8.4, -2.43, 25.61], [-10.51, -1.21, 26.33], [-8.4, -2.43, 28.19], [-0.03, 2.43, 28.89], [-0.07, 0.01, 30.89], [-8.4, -2.38, 32.41], [-10.41, -1.17, 33.43], [-0.0, 4.85, 6.69], [-2.1, 6.06, 7.04], [-2.1, 3.64, 9.14], [-0.0, 4.85, 11.11], [-2.1, 6.07, 11.83], [-0.0, 4.85, 13.7], [-2.1, 6.07, 14.42], [-2.1, 3.64, 16.39], [-0.0, 4.85, 18.36], [-2.1, 6.07, 19.08], [-0.0, 4.85, 20.95], [-2.1, 6.07, 21.67], [-2.1, 3.64, 23.64], [-0.0, 4.85, 25.61], [-2.1, 6.07, 26.33], [-0.0, 4.85, 28.19], [-2.12, 6.05, 28.92], [-2.1, 3.64, 31.06], [-10.36, 1.29, 32.91], [-1.98, 6.07, 33.42], [-7.41, 0.68, 54.7], [-6.38, -1.84, 54.75], [-7.82, -0.99, 53.72], [-4.74, -1.46, 53.71], [-8.14, 4.2, 52.86], [-6.26, 2.51, 52.86], [-6.37, -1.14, 52.28], [-8.14, 0.69, 52.29], [-6.51, 4.14, 51.4], [-9.72, -2.83, 51.4], [-7.21, 2.46, 50.45], [-8.08, -2.08, 50.44], [-6.33, -0.24, 49.64], [-5.48, 4.29, 49.63], [-8.01, -1.03, 48.68], [-4.74, -1.27, 48.68], [-9.89, -1.2, 47.72], [-8.06, 4.32, 47.74], [-4.57, 4.33, 47.29], [-6.4, -1.2, 47.27], [-6.45, 4.16, 46.33], [-9.72, -2.88, 46.33], [-8.12, 3.37, 45.38], [-8.98, -1.17, 45.39], [-7.23, 0.65, 44.57], [-6.37, -2.09, 44.57], [-7.97, -1.06, 43.62], [-4.7, -1.3, 43.62], [-8.15, 4.26, 42.68], [-6.32, 2.51, 42.66], [-6.31, -1.13, 42.21], [-8.14, 0.62, 42.23], [-6.49, 4.19, 41.28], [-9.76, -2.85, 41.27], [-7.22, 2.46, 40.29], [-8.09, -2.06, 40.29], [-6.34, -0.24, 39.48], [-5.48, 4.3, 39.5], [-7.98, -1.0, 38.54], [-4.74, -1.27, 38.56], [-9.88, -1.12, 37.61], [-8.09, 4.33, 37.64], [-4.53, 4.36, 37.19], [-6.4, -1.24, 37.04], [-6.41, 4.05, 36.24], [-9.63, -2.88, 36.32], [-8.09, 3.46, 35.26], [-9.39, -1.26, 35.17], [-3.91, 4.32, 54.7], [-2.88, 1.79, 54.75], [-4.32, 2.65, 53.72], [-1.24, 2.18, 53.71], [-4.64, 0.56, 52.86], [-2.76, 6.15, 52.86], [-2.87, 2.5, 52.28], [-4.64, 4.32, 52.29], [-3.01, 0.5, 51.4], [-6.21, 0.81, 51.4], [-3.71, -1.18, 50.45], [-4.58, 1.56, 50.44], [-2.83, 3.4, 49.64], [-1.98, 0.65, 49.63], [-4.51, 2.61, 48.68], [-1.24, 2.36, 48.68], [-6.39, 2.44, 47.72], [-4.56, 0.69, 47.74], [-1.07, 0.69, 47.29], [-2.9, 2.44, 47.27], [-2.94, 0.52, 46.33], [-6.21, 0.76, 46.33], [-4.62, -0.27, 45.38], [-5.48, 2.47, 45.39], [-3.72, 4.29, 44.57], [-2.87, 1.55, 44.57], [-4.47, 2.58, 43.62], [-1.19, 2.34, 43.62], [-4.65, 0.62, 42.68], [-2.82, 6.15, 42.66], [-2.81, 2.51, 42.21], [-4.64, 4.26, 42.23], [-2.99, 0.55, 41.28], [-6.26, 0.79, 41.27], [-3.71, -1.17, 40.3], [-4.59, 1.56, 40.3], [-2.84, 3.37, 39.52], [-1.95, 0.65, 39.51], [-4.5, 2.62, 38.57], [-1.26, 2.35, 38.56], [-6.41, 2.5, 37.59], [-4.64, 0.71, 37.64], [-1.01, 0.72, 37.15], [-2.91, 2.4, 37.14], [-2.95, 0.48, 36.16], [-6.09, 0.8, 36.16], [-4.59, -0.12, 35.25], [-5.34, 2.55, 35.36], [-0.4, 0.68, 54.7], [-9.89, 1.79, 54.75], [-0.82, 6.29, 53.72], [-8.24, 2.18, 53.71], [-1.14, 4.2, 52.86], [-9.76, -1.13, 52.86], [-9.87, 2.5, 52.28], [-1.13, 0.69, 52.29], [-10.01, 0.5, 51.4], [-2.71, 4.45, 51.4], [-0.2, 2.46, 50.45], [-1.07, 5.2, 50.44], [-9.84, 3.4, 49.64], [-8.98, 0.65, 49.63], [-1.01, 6.25, 48.68], [-8.24, 2.36, 48.68], [-2.88, 6.08, 47.72], [-1.06, 4.32, 47.74], [-8.07, 0.69, 47.29], [-9.9, 2.44, 47.27], [-9.95, 0.52, 46.33], [-2.71, 4.4, 46.33], [-1.12, 3.37, 45.38], [-1.98, 6.11, 45.39], [-0.22, 0.65, 44.57], [-9.87, 1.55, 44.57], [-0.96, 6.22, 43.62], [-8.2, 2.34, 43.62], [-1.15, 4.26, 42.68], [-9.82, -1.13, 42.66], [-9.81, 2.51, 42.21], [-1.13, 0.62, 42.23], [-9.99, 0.55, 41.28], [-2.76, 4.43, 41.27], [-0.21, 2.48, 40.31], [-1.08, 5.2, 40.3], [-9.82, 3.37, 39.49], [-8.96, 0.64, 39.48], [-1.01, 6.27, 38.56], [-8.26, 2.31, 38.54], [-2.9, 6.19, 37.61], [-1.14, 4.33, 37.65], [-8.04, 0.67, 37.02], [-9.92, 2.38, 37.09], [-10.08, 0.41, 36.18], [-2.68, 4.46, 36.21], [-1.26, 3.49, 35.27], [-1.94, 6.14, 35.37]], "relaxed_positions_A": [[-6.3, 1.21, 6.69], [-8.41, 2.43, 7.04], [-8.4, 0.0, 9.14], [-6.3, 1.21, 11.11], [-8.4, 2.43, 11.83], [-6.3, 1.21, 13.7], [-8.4, 2.43, 14.42], [-8.4, 0.0, 16.39], [-6.3, 1.21, 18.36], [-8.4, 2.43, 19.08], [-6.3, 1.21, 20.95], [-8.4, 2.43, 21.67], [-8.4, 0.0, 23.64], [-6.3, 1.21, 25.61], [-8.4, 2.43, 26.33], [-6.3, 1.21, 28.19], [-8.41, 2.44, 28.87], [-8.43, 0.05, 30.75], [-6.44, 1.11, 32.9], [-8.34, 2.63, 33.41], [-2.1, 1.21, 6.69], [-4.21, 2.43, 7.04], [-4.2, 0.0, 9.14], [-2.1, 1.21, 11.11], [-4.2, 2.43, 11.83], [-2.1, 1.21, 13.7], [-4.2, 2.43, 14.42], [-4.2, 0.0, 16.39], [-2.1, 1.21, 18.36], [-4.2, 2.43, 19.08], [-2.1, 1.21, 20.95], [-4.2, 2.43, 21.67], [-4.2, 0.0, 23.64], [-2.1, 1.21, 25.61], [-4.2, 2.43, 26.33], [-2.1, 1.21, 28.19], [-4.17, 2.41, 28.93], [-4.18, -0.01, 30.96], [-2.13, 1.26, 33.21], [-4.41, 2.35, 33.52], [-4.2, 4.85, 6.69], [-6.31, -1.21, 7.04], [-6.3, 3.64, 9.14], [-4.2, 4.85, 11.11], [-6.3, -1.21, 11.83], [-4.2, 4.85, 13.7], [-6.3, -1.21, 14.42], [-6.3, 3.64, 16.39], [-4.2, 4.85, 18.36], [-6.3, -1.21, 19.08], [-4.2, 4.85, 20.95], [-6.3, -1.21, 21.67], [-6.3, 3.64, 23.64], [-4.2, 4.85, 25.61], [-6.3, -1.21, 26.33], [-4.2, 4.85, 28.19], [-6.28, -1.22, 28.91], [-6.26, 3.57, 30.81], [-4.21, 4.79, 33.18], [-6.35, -1.29, 33.19], [-8.41, -2.43, 6.69], [-0.0, 2.43, 7.04], [-10.51, -3.64, 9.14], [-8.4, -2.43, 11.11], [-10.51, -1.21, 11.83], [-8.4, -2.43, 13.7], [-10.51, -1.21, 14.42], [0.0, 0.0, 16.39], [-8.4, -2.43, 18.36], [-10.51, -1.21, 19.08], [-8.4, -2.43, 20.95], [-10.51, -1.21, 21.67], [0.0, 0.0, 23.64], [-8.4, -2.43, 25.61], [-10.51, -1.21, 26.33], [-8.4, -2.43, 28.19], [-0.03, 2.42, 28.91], [-0.03, -0.0, 30.88], [-8.36, -2.39, 32.46], [-10.38, -1.2, 33.4], [-0.0, 4.85, 6.69], [-2.1, 6.06, 7.04], [-2.1, 3.64, 9.14], [0.0, 4.85, 11.11], [-2.1, 6.07, 11.83], [0.0, 4.85, 13.7], [-2.1, 6.07, 14.42], [-2.1, 3.64, 16.39], [0.0, 4.85, 18.36], [-2.1, 6.07, 19.08], [0.0, 4.85, 20.95], [-2.1, 6.07, 21.67], [-2.1, 3.64, 23.64], [0.0, 4.85, 25.61], [-2.1, 6.07, 26.33], [0.0, 4.85, 28.19], [-2.11, 6.05, 28.94], [-2.08, 3.63, 31.01], [-10.36, 1.28, 32.96], [-1.99, 6.06, 33.41], [-7.43, 0.7, 54.66], [-6.41, -1.83, 54.71], [-7.85, -0.97, 53.68], [-4.76, -1.44, 53.67], [-8.17, 4.22, 52.82], [-6.28, 2.53, 52.82], [-6.39, -1.12, 52.24], [-8.16, 0.7, 52.25], [-6.53, 4.16, 51.36], [-9.74, -2.82, 51.36], [-7.23, 2.47, 50.41], [-8.1, -2.07, 50.4], [-6.36, -0.23, 49.6], [-5.5, 4.31, 49.59], [-8.03, -1.01, 48.64], [-4.76, -1.26, 48.64], [-9.91, -1.19, 47.68], [-8.08, 4.34, 47.7], [-4.59, 4.34, 47.25], [-6.42, -1.18, 47.23], [-6.47, 4.17, 46.29], [-9.74, -2.86, 46.29], [-8.14, 3.38, 45.34], [-9.0, -1.15, 45.35], [-7.25, 0.67, 44.52], [-6.39, -2.08, 44.53], [-7.99, -1.04, 43.58], [-4.72, -1.29, 43.58], [-8.17, 4.28, 42.64], [-6.34, 2.53, 42.62], [-6.33, -1.12, 42.17], [-8.16, 0.63, 42.19], [-6.51, 4.2, 41.23], [-9.78, -2.83, 41.23], [-7.26, 2.49, 40.28], [-8.12, -2.03, 40.28], [-6.37, -0.21, 39.46], [-5.51, 4.33, 39.47], [-8.0, -0.99, 38.5], [-4.76, -1.24, 38.52], [-9.9, -1.11, 37.59], [-8.12, 4.35, 37.63], [-4.55, 4.37, 37.17], [-6.43, -1.23, 37.02], [-6.43, 4.06, 36.22], [-9.64, -2.86, 36.28], [-8.1, 3.45, 35.27], [-9.38, -1.24, 35.16], [-3.93, 4.34, 54.66], [-2.9, 1.81, 54.71], [-4.34, 2.66, 53.68], [-1.26, 2.2, 53.67], [-4.66, 0.58, 52.82], [-2.78, 6.17, 52.82], [-2.89, 2.52, 52.24], [-4.66, 4.34, 52.25], [-3.03, 0.52, 51.36], [-6.24, 0.82, 51.36], [-3.73, -1.16, 50.41], [-4.6, 1.57, 50.4], [-2.85, 3.41, 49.6], [-2.0, 0.67, 49.59], [-4.53, 2.63, 48.64], [-1.26, 2.38, 48.64], [-6.41, 2.45, 47.68], [-4.58, 0.7, 47.7], [-1.09, 0.7, 47.25], [-2.92, 2.46, 47.23], [-2.97, 0.53, 46.29], [-6.24, 0.78, 46.29], [-4.64, -0.26, 45.34], [-5.5, 2.49, 45.35], [-3.75, 4.31, 44.52], [-2.89, 1.56, 44.53], [-4.49, 2.6, 43.58], [-1.22, 2.35, 43.58], [-4.67, 0.64, 42.64], [-2.84, 6.17, 42.62], [-2.83, 2.52, 42.17], [-4.66, 4.27, 42.19], [-3.01, 0.56, 41.23], [-6.28, 0.81, 41.23], [-3.76, -1.15, 40.29], [-4.61, 1.6, 40.29], [-2.86, 3.4, 39.49], [-1.99, 0.67, 39.48], [-4.52, 2.64, 38.53], [-1.28, 2.38, 38.52], [-6.43, 2.51, 37.58], [-4.66, 0.72, 37.63], [-1.02, 0.73, 37.13], [-2.94, 2.42, 37.12], [-2.96, 0.49, 36.13], [-6.11, 0.81, 36.12], [-4.59, -0.15, 35.28], [-5.33, 2.55, 35.37], [-0.43, 0.7, 54.66], [-9.91, 1.81, 54.71], [-0.84, 6.3, 53.68], [-8.27, 2.2, 53.67], [-1.16, 4.22, 52.82], [-9.78, -1.11, 52.82], [-9.9, 2.52, 52.24], [-1.16, 0.7, 52.25], [-10.03, 0.52, 51.36], [-2.73, 4.46, 51.36], [-0.23, 2.47, 50.41], [-1.1, 5.21, 50.4], [-9.86, 3.41, 49.6], [-9.01, 0.67, 49.59], [-1.03, 6.27, 48.64], [-8.26, 2.38, 48.64], [-2.91, 6.09, 47.68], [-1.08, 4.34, 47.7], [-8.09, 0.7, 47.25], [-9.92, 2.46, 47.23], [-9.97, 0.53, 46.29], [-2.73, 4.42, 46.29], [-1.14, 3.38, 45.34], [-2.0, 6.13, 45.35], [-0.24, 0.67, 44.52], [-9.89, 1.56, 44.53], [-0.99, 6.24, 43.58], [-8.22, 2.35, 43.58], [-1.17, 4.28, 42.64], [-9.85, -1.11, 42.62], [-9.83, 2.52, 42.17], [-1.16, 0.63, 42.19], [-10.02, 0.56, 41.23], [-2.78, 4.45, 41.23], [-0.26, 2.5, 40.29], [-1.11, 5.24, 40.28], [-9.85, 3.39, 39.46], [-8.99, 0.66, 39.45], [-1.03, 6.28, 38.52], [-8.28, 2.32, 38.5], [-2.92, 6.19, 37.59], [-1.16, 4.35, 37.63], [-8.06, 0.69, 37.01], [-9.93, 2.4, 37.07], [-10.1, 0.44, 36.13], [-2.71, 4.47, 36.17], [-1.28, 3.47, 35.29], [-1.92, 6.14, 35.37]], "largest_force_eV_per_A": 0.043}, "run_times": ["structure search with the learned potential PET-MAD and D3 (244 atoms): 615 s on 16 vCPUs (AMD EPYC).", "r²SCAN+rVV10 potentials and edges of a bulk crystal in our DFT code, 2 runs (5 to 24 atoms): 5 to 12 s each on 16 vCPUs (AMD EPYC, Intel Xeon).", "HSE06 band edges of a bulk crystal in our DFT code (5 atoms): 7 s on 16 vCPUs (AMD EPYC).", "HSE06 band edges of a bulk crystal in our DFT code (24 atoms): 25 s on 60 vCPUs (AMD EPYC).", "r²SCAN+rVV10 relaxation of a slab in our DFT code, 3 runs (100 to 244 atoms): 103 to 1,549 s each on 16 vCPUs (Intel Xeon).", "r²SCAN+rVV10 single point of a slab in our DFT code, 3 runs (100 to 244 atoms): 151 to 885 s each on 16 vCPUs (AMD EPYC, Intel Xeon)."]}